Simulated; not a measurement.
{"material": "Pnma CoB(110) on P6₁ In₂Se₃(10-10)", "family": "metals on semiconductors and insulators", "design": {"substrate": "In2Se3", "film": "CoB", "fit": 1}, "method": "One abrupt interface between two stoichiometric slabs in vacuum, at 0 K, with the film strained to the substrate. Indices are on the axes of each space group's standard setting. Each crystal was relaxed beforehand in r²SCAN+rVV10 in VASP. The learned potential PET-MAD ranked its faces and endings, and with D3 chose the arrangement, and but for magnetic metals and some other magnets set the film's thinning and inner displacements and each slab's far face, which DFT holds as they are. r²SCAN+rVV10 in our DFT code (PAW, 480 eV, dipole correction) relaxed up to 6 Å on each side of the interface, and the same atoms of each slab alone, for up to three pairs of endings. The values are those of the pair with the highest work of separation less the cost of its two cuts, which is the potential's less what the bare slabs gain in DFT. Band edges are those of the unstrained bulk crystals in HSE06, plus any spin–orbit shift from r²SCAN in VASP, lined up by the atoms' potentials in each slab's middle, and followed to the interface along any field there.", "check_against_measurements": {"summary": "The barriers were compared with published measurements on 249 pairs, whatever face was measured and with a pair's two barriers related by its measured gap, and were 0.45 eV off for electrons and 0.53 for holes (root mean square), with the largest misses on wide gaps. Their differences between two substrates under one metal beat predicting none, though for electrons only narrowly without the gaps of over 5 eV, but those between two metals on one substrate didn't: they were 0.44 eV off against 0.38, though 70% of those measured at 0.2 eV or more had the right sign. The works were compared with those of 62 pairs, mostly from liquid drops on ceramics or glass and then raised by 28% (the median by which the solid metals' calculated surface energies exceed their liquids' measured surface tensions), and were 0.76 J/m² too high on average, most of all on nitrides, SiC and diamond, and their differences were worse than predicting none (1.04 against 0.54 J/m²). The dipole is unchecked. Where two metals' barriers were calculated to differ by 0.65 eV or more, the measured difference was typically a third of that, so a ranking of metals is the calculation's, and may not hold in real contacts. The 25 electron barriers that were calculated at 0.6 eV or less, with 1.5 eV or more for holes, were 0.5 eV too low on average. About a fifth of the library was added after this comparison: most of its magnets, ordered alloys and semimetals, every crystal of over 24 atoms, and those with Pr, Nd or a noble gas. Eleven electron barriers with those metals, seven of them Cr's, were then 0.77 eV off, or 0.43 without Cr on BN, which was 2.2 eV too low. Three more were stopped unfinished.", "properties": {"electron barrier": {"bar": "missed, with an error in a change of substrate of 0.63 eV, against a bar of 0.40 and 1.31 for predicting no change", "least_change_taken_as_resolved": "0.65 eV"}, "hole barrier": {"bar": "missed, with an error in a change of substrate of 0.80 eV, against a bar of 0.40 and 1.71 for predicting no change", "least_change_taken_as_resolved": "0.8 eV"}}, "failed": {"a barrier's change between two metals on one substrate": "an error of 0.44 eV, against a bar of 0.40 and 0.38 for predicting no change", "work of separation": "an error in a change of 1.04 J/m², against a bar of 0.45 and 0.54 for predicting no change"}}, "known_limit": "Against measurements of liquid metals on crystals with a gap, this method's works of separation did worse than predicting no change. They are those of ideal, clean faces, and can be many times the measured ones, above all on diamond, SiC and nitrides.", "warnings": ["Only those faces of In₂Se₃ that have small cells were tried, so it may have one of lower energy.", "Nothing tests how far the two crystals would react in time, or whether this interface could be grown. Other faces, endings or oxygen contents can give very different values."], "caution": "Some of these results are doubtful; see the notes after them.", "substrate": {"formula": "In2Se3", "space_group": "P6_1", "lattice_lengths_A": [7.203, 7.203, 19.316], "face": "(10-10)", "cells_in_the_ending": 1, "outer_planes_before_relaxing": "In₂Se₄, In₂Se₂ at 0.4 Å, Se₃ at 2.0 Å, In₄Se at 2.3 Å", "on_the_relaxed_bare_face": "each element's outermost atom lies at a depth of 0.0 Å for Se and 0.9 Å for In", "hse06_gap_eV": 1.86, "r2scan_rvv10_gap_without_spin_orbit_coupling_eV": 1.48, "spin_orbit_coupling_included": true, "bare_ionisation_energy_eV": 6.31, "bare_electron_affinity_eV": 4.45}, "film": {"formula": "CoB", "space_group": "Pnma", "lattice_lengths_A": [5.106, 3.041, 3.88], "face": "(110)", "cells_in_the_ending": 1, "outer_planes_before_relaxing": "B, Co at 0.4 Å, Co at 0.8 Å, B₂ at 1.2 Å (the cut goes through a plane of B₂, and leaves it partly filled, with B)", "on_the_relaxed_bare_face": "each element's outermost atom lies at a depth of 0.0 Å for B and 0.3 Å for Co", "note": "The lattice lengths are the unstrained crystal's, and the bare levels the strained film's.", "bare_work_function_eV": 5.32}, "fit": "6 cells of CoB(110) on 1 of In₂Se₃(10-10), with [1-11] along [1-210], in 139.1 Å² and 312 atoms; the film is strained by +4.4% and −3.6% in the plane and −0.4% along its normal", "values": {"electron_barrier_eV": 0.45, "hole_barrier_eV": 1.41, "work_of_separation_J_per_m2": 1.7, "shortest_distance_across_A": 1.94, "interface_dipole_eV": 0.42}, "standard_errors": {}, "definitions": {"electron_barrier_eV": "The substrate's conduction edge less the Fermi level.", "hole_barrier_eV": "The Fermi level less the substrate's valence edge.", "work_of_separation_J_per_m2": "The energy to part the interface into two relaxed slabs, with the film still strained.", "shortest_distance_across_A": "The shortest distance between an atom of the substrate and one of the film.", "interface_dipole_eV": "How far joining raises the film's levels against the substrate's, from where a common vacuum level puts them."}, "search": ["the learned potential PET-MAD, with D3's dispersion, relaxed 128 placings of 4 pairs of endings, and has a work of separation of 1.67 J/m² for this one", "In₂Se₃ ends, before relaxing and in one cell of its face, in In₂Se₄, In₂Se₂ at 0.4 Å, Se₃ at 2.0 Å, In₄Se at 2.3 Å", "CoB ends, before relaxing and in one cell of its face, in B, Co at 0.4 Å, Co at 0.8 Å, B₂ at 1.2 Å (the cut goes through a plane of B₂, and leaves it partly filled, with B)"], "other_endings": ["in the same DFT with CoB ending in Co, B₂ at 0.5 Å, Co at 0.9 Å, Co at 1.3 Å, which ranks 0.14 J/m² behind: electron barrier 0.60 eV, hole barrier 1.27 eV, dipole +0.11 eV and work of separation 1.44 J/m², with a bare work function of 5.16 eV for CoB and B–Se nearest across (its joined cell's furthest atom, of In, moved 1.44 Å; less sure, for a rearranged joined cell and the start of a reaction or of mixing)", "in the same DFT with In₂Se₃ ending in Se₂, In₂Se at 0.5 Å, In₂Se₂ at 2.3 Å, In₂Se₄ at 2.6 Å (the cut goes through a plane of Se₃, and leaves it partly filled, with Se₂) and CoB ending in Co, B₂ at 0.5 Å, Co at 0.9 Å, Co at 1.3 Å, which ranks 0.52 J/m² behind: electron barrier 0.96 eV, hole barrier 0.91 eV, dipole +0.14 eV and work of separation 1.08 J/m², with a bare ionisation energy of 5.92 eV for In₂Se₃, a bare work function of 5.16 eV for CoB and B–Se nearest across (its joined cell's furthest atom, of Se, moved 2.34 Å; less sure, for a rearranged joined cell)"], "bonding": "shortest distance across 1.94 Å (B–Se, the film's atom first); contacts within 1.17 times their covalent radii and 0.7 Å of both atoms' shortest: B–Se 2.9 per nm² at 1.94–2.24 Å, Co–Se 6.5 per nm² at 2.35–2.84 Å, B–In 1.4 per nm² at 2.41–2.44 Å, Co–In 5.7 per nm² at 2.45–2.86 Å", "structure": {"cell_A": [[7.203, 0.0, 0.0], [0.0, 19.316, 0.0], [0.0, 0.0, 48.0]], "symbols": "Se Se Se In Se In In In Se Se Se Se Se In In In In Se Se Se Se Se In In In Se In Se Se Se Se Se Se In Se In In In Se Se Se Se Se In In In In Se Se Se Se Se In In In Se In Se Se Se Se Se Se In Se In In In Se Se Se Se Se In In In In Se Se Se Se Se In In In Se In Se Se Se Se Se Se In Se In In In Se Se Se Se Se In In In In Se Se Se Se Se In In In Se In Se Se Se B Co Co B B Co Co B B Co Co B B Co Co B B Co Co B B Co Co B B Co Co B B Co Co B B Co Co B B Co Co B B Co Co B B Co Co B B Co Co B B Co Co B B Co Co B B Co Co B B Co Co B B Co Co B B Co Co B B Co Co B B Co Co B B Co Co B B Co Co B B Co Co B B Co Co B B Co Co B B Co Co B B Co Co B B Co Co B B Co Co B B Co Co B B Co Co B B Co Co B B Co Co B B Co Co B B Co Co B B Co Co B B Co Co B B Co Co B B Co Co B B Co Co B B Co Co B B Co Co B B Co Co B B Co Co B B Co Co B B Co Co B B Co Co B", "substrate_atoms": 120, "positions_from_the_learned_potential_A": [[2.48, 18.68, 6.97], [4.63, 10.37, 6.83], [2.42, 6.29, 6.84], [2.98, 3.97, 7.49], [5.3, 15.63, 7.13], [4.66, 0.6, 7.57], [4.36, 12.81, 7.55], [2.75, 16.02, 7.66], [5.07, 2.86, 6.57], [2.02, 13.69, 6.97], [5.8, 6.84, 8.74], [1.23, 9.59, 8.92], [1.25, 2.77, 8.98], [1.19, 6.95, 9.0], [5.76, 9.68, 9.0], [1.43, 19.25, 9.37], [6.25, 16.29, 9.38], [6.12, 12.7, 9.5], [5.99, 19.05, 9.53], [1.54, 16.51, 9.95], [5.13, 3.63, 10.94], [2.16, 12.81, 11.11], [4.76, 6.54, 11.11], [2.56, 3.28, 11.22], [2.27, 10.16, 11.23], [2.17, 6.09, 11.26], [4.66, 13.39, 11.43], [4.6, 16.05, 11.37], [2.92, 0.42, 11.45], [4.71, 9.37, 11.43], [6.08, 18.99, 13.2], [0.73, 10.05, 13.31], [6.27, 6.39, 13.32], [6.08, 3.75, 13.34], [1.41, 15.77, 13.37], [1.29, 0.53, 13.44], [1.05, 12.89, 13.52], [6.03, 16.11, 13.59], [1.4, 3.17, 13.59], [5.69, 13.27, 13.76], [2.24, 6.83, 15.02], [4.87, 9.61, 15.21], [4.67, 2.9, 15.31], [4.79, 6.97, 15.38], [2.23, 9.67, 15.41], [4.98, 0.01, 15.55], [2.41, 16.63, 15.57], [2.53, 12.55, 15.64], [2.33, 19.27, 15.75], [4.96, 16.49, 15.93], [1.51, 3.61, 17.19], [5.8, 12.83, 17.36], [1.17, 6.45, 17.37], [6.15, 3.23, 17.44], [5.92, 10.19, 17.52], [5.79, 6.12, 17.59], [1.12, 13.41, 17.61], [0.93, 16.05, 17.63], [6.48, 0.39, 17.65], [1.12, 9.34, 17.76], [2.48, 18.99, 19.44], [4.33, 10.05, 19.55], [2.67, 6.39, 19.56], [2.48, 3.75, 19.58], [5.01, 15.77, 19.6], [4.89, 0.53, 19.68], [4.65, 12.89, 19.75], [2.43, 16.11, 19.82], [5.0, 3.17, 19.83], [2.09, 13.27, 20.0], [5.84, 6.83, 21.26], [1.27, 9.61, 21.45], [1.07, 2.9, 21.55], [1.19, 6.97, 21.62], [5.83, 9.67, 21.65], [1.38, 0.01, 21.79], [6.01, 16.63, 21.81], [6.14, 12.55, 21.88], [5.93, 19.27, 21.99], [1.36, 16.49, 22.17], [5.12, 3.61, 23.43], [2.2, 12.83, 23.6], [4.77, 6.45, 23.61], [2.55, 3.23, 23.68], [2.31, 10.19, 23.75], [2.19, 6.12, 23.83], [4.72, 13.41, 23.85], [4.53, 16.05, 23.87], [2.87, 0.39, 23.88], [4.73, 9.34, 23.99], [6.09, 19.03, 25.6], [0.72, 9.96, 25.75], [6.31, 6.38, 25.77], [6.12, 3.72, 25.81], [1.42, 15.79, 25.76], [1.29, 0.57, 25.92], [1.01, 12.87, 25.96], [6.07, 16.14, 25.99], [1.46, 3.2, 26.08], [5.67, 13.28, 26.24], [2.25, 6.86, 27.9], [4.9, 9.79, 27.79], [4.97, 2.8, 27.92], [4.76, 7.17, 27.64], [2.24, 9.73, 27.83], [4.94, 19.31, 27.93], [2.37, 16.69, 27.94], [2.4, 12.59, 28.1], [2.27, 19.29, 28.25], [4.93, 16.57, 28.28], [2.0, 3.14, 29.69], [5.28, 13.83, 30.1], [2.42, 5.68, 30.29], [6.6, 2.89, 30.03], [5.1, 9.45, 30.37], [5.92, 6.06, 29.76], [1.19, 13.22, 30.39], [0.98, 15.85, 29.98], [5.75, 0.22, 30.54], [0.64, 10.09, 29.92], [5.72, 0.23, 41.43], [4.92, 17.6, 41.11], [2.53, 17.98, 40.67], [1.76, 16.12, 40.63], [0.93, 19.1, 40.35], [0.22, 17.16, 39.92], [6.17, 19.24, 39.53], [5.47, 17.28, 39.23], [2.08, 17.08, 39.0], [1.46, 15.18, 38.62], [1.33, 18.84, 38.27], [0.65, 16.9, 37.91], [6.93, 0.63, 37.72], [6.22, 17.98, 37.33], [2.52, 16.86, 36.99], [1.84, 14.89, 36.61], [0.88, 17.95, 36.43], [0.22, 16.01, 36.05], [0.12, 0.35, 35.68], [6.67, 17.75, 35.31], [3.3, 17.56, 35.11], [2.62, 15.61, 34.75], [1.32, 17.71, 34.37], [0.66, 15.72, 34.03], [6.87, 18.78, 33.81], [6.21, 16.85, 33.52], [3.73, 17.28, 33.1], [5.4, 18.5, 32.71], [2.16, 18.33, 32.4], [1.43, 16.38, 32.25], [0.17, 18.47, 31.88], [6.7, 16.57, 31.5], [3.32, 16.33, 41.43], [2.52, 14.38, 41.11], [0.13, 14.76, 40.67], [6.56, 12.9, 40.63], [5.73, 15.88, 40.35], [5.02, 13.94, 39.92], [3.77, 16.02, 39.53], [3.07, 14.07, 39.23], [6.88, 13.86, 39.0], [6.26, 11.96, 38.62], [6.14, 15.62, 38.27], [5.45, 13.68, 37.91], [4.53, 16.73, 37.72], [3.82, 14.76, 37.33], [0.12, 13.64, 36.99], [6.64, 11.67, 36.61], [5.68, 14.73, 36.43], [5.01, 12.78, 36.05], [4.92, 16.45, 35.69], [4.26, 14.53, 35.31], [0.91, 14.34, 35.13], [0.19, 12.37, 34.77], [6.13, 14.47, 34.42], [5.43, 12.51, 34.02], [4.49, 15.57, 33.82], [3.82, 13.67, 33.5], [1.33, 14.04, 33.14], [3.08, 15.36, 32.66], [6.95, 15.14, 32.57], [6.22, 13.16, 32.23], [5.12, 15.34, 31.89], [4.07, 13.31, 31.52], [5.72, 9.89, 41.43], [4.92, 7.94, 41.11], [2.53, 8.32, 40.67], [1.76, 6.46, 40.63], [0.93, 9.44, 40.35], [0.22, 7.5, 39.92], [6.17, 9.58, 39.53], [5.47, 7.63, 39.23], [2.08, 7.43, 39.0], [1.46, 5.52, 38.62], [1.33, 9.18, 38.27], [0.65, 7.24, 37.91], [6.93, 10.29, 37.72], [6.22, 8.32, 37.33], [2.52, 7.2, 36.99], [1.84, 5.23, 36.61], [0.88, 8.29, 36.43], [0.21, 6.34, 36.07], [0.1, 10.01, 35.68], [6.63, 8.06, 35.3], [3.28, 7.89, 35.14], [2.59, 5.94, 34.76], [1.28, 8.04, 34.42], [0.58, 6.06, 34.05], [6.84, 9.11, 33.81], [6.15, 7.17, 33.4], [3.67, 7.61, 33.14], [5.38, 8.89, 32.7], [2.09, 8.69, 32.48], [1.34, 6.74, 32.33], [0.11, 8.79, 31.84], [6.8, 6.92, 31.37], [0.92, 13.11, 41.43], [0.12, 11.16, 41.11], [4.93, 11.54, 40.67], [4.16, 9.68, 40.63], [3.33, 12.66, 40.35], [2.62, 10.72, 39.92], [1.37, 12.8, 39.53], [0.67, 10.85, 39.23], [4.48, 10.64, 39.0], [3.86, 8.74, 38.62], [3.74, 12.4, 38.27], [3.05, 10.46, 37.91], [2.13, 13.51, 37.72], [1.42, 11.54, 37.33], [4.92, 10.42, 36.99], [4.24, 8.45, 36.61], [3.28, 11.51, 36.43], [2.6, 9.56, 36.06], [2.52, 13.23, 35.69], [1.84, 11.29, 35.33], [5.69, 11.11, 35.13], [4.99, 9.16, 34.75], [3.7, 11.27, 34.42], [2.98, 9.26, 34.05], [2.03, 12.33, 33.88], [1.35, 10.39, 33.5], [6.1, 10.83, 33.13], [0.61, 12.09, 32.68], [4.54, 11.9, 32.52], [3.73, 9.95, 32.32], [2.61, 12.03, 32.06], [1.88, 10.21, 31.52], [3.32, 6.67, 41.43], [2.52, 4.72, 41.11], [0.13, 5.1, 40.67], [6.56, 3.24, 40.63], [5.73, 6.22, 40.35], [5.02, 4.28, 39.92], [3.77, 6.36, 39.53], [3.07, 4.41, 39.23], [6.88, 4.21, 39.0], [6.26, 2.3, 38.62], [6.14, 5.96, 38.27], [5.45, 4.02, 37.91], [4.53, 7.07, 37.72], [3.82, 5.1, 37.33], [0.12, 3.98, 36.99], [6.64, 2.02, 36.61], [5.68, 5.07, 36.43], [5.0, 3.12, 36.05], [4.92, 6.8, 35.67], [4.24, 4.87, 35.31], [0.89, 4.68, 35.13], [0.18, 2.72, 34.75], [6.11, 4.85, 34.44], [5.38, 2.81, 34.06], [4.46, 5.9, 33.79], [3.76, 3.98, 33.5], [1.27, 4.39, 33.14], [2.98, 5.7, 32.69], [6.88, 5.47, 32.51], [6.12, 3.53, 32.39], [4.81, 5.5, 31.78], [4.25, 3.65, 31.58], [0.92, 3.45, 41.43], [0.12, 1.5, 41.11], [4.93, 1.88, 40.67], [4.16, 0.02, 40.63], [3.33, 3.0, 40.35], [2.62, 1.06, 39.92], [1.37, 3.14, 39.53], [0.67, 1.19, 39.23], [4.48, 0.99, 39.0], [3.86, 18.4, 38.62], [3.74, 2.74, 38.27], [3.05, 0.8, 37.91], [2.13, 3.85, 37.72], [1.42, 1.88, 37.33], [4.92, 0.76, 36.99], [4.24, 18.11, 36.61], [3.28, 1.85, 36.43], [2.61, 19.22, 36.04], [2.51, 3.57, 35.68], [1.84, 1.65, 35.31], [5.69, 1.44, 35.14], [5.01, 18.81, 34.77], [3.69, 1.59, 34.39], [3.03, 18.94, 33.99], [2.03, 2.69, 33.81], [1.39, 0.77, 33.48], [6.1, 1.17, 33.14], [0.58, 2.48, 32.67], [4.48, 2.23, 32.52], [3.84, 0.29, 32.19], [2.55, 2.37, 31.84], [1.88, 0.51, 31.56]], "relaxed_positions_A": [[2.48, 18.68, 6.97], [4.63, 10.37, 6.83], [2.42, 6.29, 6.84], [2.98, 3.97, 7.49], [5.3, 15.63, 7.13], [4.66, 0.6, 7.57], [4.36, 12.81, 7.55], [2.75, 16.02, 7.66], [5.07, 2.86, 6.57], [2.02, 13.69, 6.97], [5.8, 6.84, 8.74], [1.23, 9.59, 8.92], [1.25, 2.77, 8.98], [1.19, 6.95, 9.0], [5.76, 9.68, 9.0], [1.43, 19.25, 9.37], [6.25, 16.29, 9.38], [6.12, 12.7, 9.5], [5.99, 19.05, 9.53], [1.54, 16.51, 9.95], [5.13, 3.63, 10.94], [2.16, 12.81, 11.11], [4.76, 6.54, 11.11], [2.56, 3.28, 11.22], [2.27, 10.16, 11.23], [2.17, 6.09, 11.26], [4.66, 13.39, 11.43], [4.6, 16.05, 11.37], [2.92, 0.42, 11.45], [4.71, 9.37, 11.43], [6.08, 18.99, 13.2], [0.73, 10.05, 13.31], [6.27, 6.39, 13.32], [6.08, 3.75, 13.34], [1.41, 15.77, 13.37], [1.29, 0.53, 13.44], [1.05, 12.89, 13.52], [6.03, 16.11, 13.59], [1.4, 3.17, 13.59], [5.69, 13.27, 13.76], [2.24, 6.83, 15.02], [4.87, 9.61, 15.21], [4.67, 2.9, 15.31], [4.79, 6.97, 15.38], [2.23, 9.67, 15.41], [4.98, 0.01, 15.55], [2.41, 16.63, 15.57], [2.53, 12.55, 15.64], [2.33, 19.27, 15.75], [4.96, 16.49, 15.93], [1.51, 3.61, 17.19], [5.8, 12.83, 17.36], [1.17, 6.45, 17.37], [6.15, 3.23, 17.44], [5.92, 10.19, 17.52], [5.79, 6.12, 17.59], [1.12, 13.41, 17.61], [0.93, 16.05, 17.63], [6.48, 0.39, 17.65], [1.12, 9.34, 17.76], [2.48, 18.99, 19.44], [4.33, 10.05, 19.55], [2.67, 6.39, 19.56], [2.48, 3.75, 19.58], [5.01, 15.77, 19.6], [4.89, 0.53, 19.68], [4.65, 12.89, 19.75], [2.43, 16.11, 19.82], [5.0, 3.17, 19.83], [2.09, 13.27, 20.0], [5.84, 6.83, 21.26], [1.27, 9.61, 21.45], [1.07, 2.9, 21.55], [1.19, 6.97, 21.62], [5.83, 9.67, 21.65], [1.38, 0.01, 21.79], [6.01, 16.63, 21.81], [6.14, 12.55, 21.88], [5.93, 19.27, 21.99], [1.36, 16.49, 22.17], [5.12, 3.61, 23.43], [2.2, 12.83, 23.6], [4.77, 6.45, 23.61], [2.55, 3.23, 23.68], [2.31, 10.19, 23.75], [2.19, 6.12, 23.83], [4.72, 13.41, 23.85], [4.53, 16.05, 23.87], [2.87, 0.39, 23.88], [4.73, 9.34, 23.99], [6.06, 19.03, 25.58], [0.73, 9.97, 25.76], [6.3, 6.39, 25.77], [6.1, 3.73, 25.82], [1.41, 15.8, 25.72], [1.25, 0.58, 25.89], [1.02, 12.87, 25.97], [6.06, 16.14, 26.0], [1.44, 3.21, 26.07], [5.68, 13.28, 26.24], [2.24, 6.9, 27.95], [4.91, 9.83, 27.81], [4.89, 2.84, 27.9], [4.77, 7.2, 27.67], [2.25, 9.75, 27.86], [4.9, 19.35, 27.92], [2.39, 16.69, 27.91], [2.42, 12.63, 28.11], [2.22, 19.28, 28.22], [4.93, 16.59, 28.29], [1.91, 3.12, 29.68], [5.26, 13.83, 30.06], [2.48, 5.63, 30.32], [6.52, 2.86, 30.05], [5.14, 9.45, 30.4], [5.95, 6.04, 29.74], [1.15, 13.3, 30.4], [0.95, 15.92, 29.95], [5.68, 0.24, 30.51], [0.66, 10.18, 29.94], [5.77, 0.19, 41.47], [4.97, 17.56, 41.14], [2.57, 17.94, 40.7], [1.8, 16.08, 40.66], [0.98, 19.06, 40.38], [0.26, 17.12, 39.95], [6.22, 19.2, 39.56], [5.52, 17.25, 39.26], [2.12, 17.05, 39.04], [1.5, 15.14, 38.65], [1.38, 18.8, 38.3], [0.69, 16.86, 37.94], [6.97, 0.59, 37.75], [6.26, 17.94, 37.36], [2.57, 16.82, 37.02], [1.89, 14.85, 36.64], [0.92, 17.91, 36.46], [0.25, 15.99, 36.09], [0.15, 0.31, 35.68], [6.7, 17.71, 35.31], [3.32, 17.54, 35.14], [2.62, 15.58, 34.77], [1.36, 17.7, 34.38], [0.66, 15.72, 34.04], [6.9, 18.78, 33.81], [6.21, 16.86, 33.51], [3.74, 17.28, 33.11], [5.41, 18.53, 32.73], [2.16, 18.35, 32.38], [1.42, 16.42, 32.22], [0.15, 18.49, 31.82], [6.69, 16.6, 31.49], [3.37, 16.29, 41.47], [2.56, 14.34, 41.14], [0.17, 14.72, 40.7], [6.6, 12.86, 40.66], [5.78, 15.84, 40.38], [5.07, 13.9, 39.95], [3.82, 15.98, 39.56], [3.11, 14.03, 39.26], [6.93, 13.83, 39.04], [6.3, 11.92, 38.65], [6.18, 15.58, 38.3], [5.49, 13.64, 37.94], [4.57, 16.69, 37.75], [3.86, 14.72, 37.36], [0.17, 13.6, 37.02], [6.69, 11.64, 36.64], [5.72, 14.69, 36.46], [5.04, 12.77, 36.09], [4.96, 16.4, 35.69], [4.28, 14.49, 35.31], [0.92, 14.32, 35.16], [0.18, 12.37, 34.8], [6.16, 14.47, 34.41], [5.42, 12.5, 34.05], [4.5, 15.57, 33.83], [3.8, 13.68, 33.45], [1.32, 14.04, 33.11], [3.05, 15.39, 32.7], [6.93, 15.18, 32.57], [6.15, 13.22, 32.23], [5.09, 15.37, 31.84], [4.1, 13.21, 31.48], [5.77, 9.85, 41.47], [4.97, 7.9, 41.14], [2.57, 8.28, 40.7], [1.8, 6.42, 40.66], [0.98, 9.4, 40.38], [0.26, 7.46, 39.95], [6.22, 9.54, 39.56], [5.52, 7.59, 39.26], [2.12, 7.39, 39.04], [1.5, 5.48, 38.65], [1.38, 9.14, 38.3], [0.69, 7.2, 37.94], [6.97, 10.25, 37.75], [6.26, 8.28, 37.36], [2.57, 7.16, 37.02], [1.89, 5.2, 36.64], [0.92, 8.25, 36.46], [0.23, 6.33, 36.11], [0.13, 9.96, 35.69], [6.65, 8.03, 35.31], [3.3, 7.87, 35.16], [2.58, 5.92, 34.78], [1.31, 8.05, 34.43], [0.58, 6.06, 34.07], [6.85, 9.1, 33.83], [6.15, 7.18, 33.41], [3.67, 7.61, 33.14], [5.38, 8.89, 32.73], [2.08, 8.68, 32.51], [1.33, 6.74, 32.34], [0.1, 8.81, 31.83], [6.8, 6.93, 31.37], [0.97, 13.07, 41.47], [0.16, 11.12, 41.14], [4.97, 11.5, 40.7], [4.2, 9.64, 40.66], [3.38, 12.62, 40.38], [2.66, 10.68, 39.95], [1.42, 12.76, 39.56], [0.71, 10.81, 39.26], [4.53, 10.61, 39.04], [3.9, 8.7, 38.65], [3.78, 12.36, 38.3], [3.09, 10.42, 37.94], [2.17, 13.47, 37.75], [1.46, 11.5, 37.36], [4.97, 10.38, 37.02], [4.29, 8.42, 36.64], [3.32, 11.47, 36.46], [2.63, 9.55, 36.1], [2.56, 13.2, 35.69], [1.86, 11.26, 35.34], [5.7, 11.1, 35.16], [4.97, 9.15, 34.77], [3.73, 11.28, 34.41], [2.98, 9.26, 34.08], [2.03, 12.33, 33.87], [1.34, 10.41, 33.49], [6.1, 10.83, 33.14], [0.55, 12.12, 32.75], [4.53, 11.87, 32.53], [3.71, 9.95, 32.32], [2.59, 12.01, 32.02], [1.87, 10.13, 31.53], [3.37, 6.63, 41.47], [2.56, 4.68, 41.14], [0.17, 5.07, 40.7], [6.6, 3.2, 40.66], [5.78, 6.18, 40.38], [5.07, 4.24, 39.95], [3.82, 6.32, 39.56], [3.11, 4.37, 39.26], [6.93, 4.17, 39.04], [6.3, 2.26, 38.65], [6.18, 5.92, 38.3], [5.49, 3.98, 37.94], [4.57, 7.03, 37.75], [3.86, 5.06, 37.36], [0.17, 3.94, 37.02], [6.69, 1.98, 36.64], [5.72, 5.03, 36.46], [5.03, 3.11, 36.1], [4.95, 6.75, 35.68], [4.26, 4.84, 35.32], [0.9, 4.66, 35.16], [0.18, 2.71, 34.78], [6.14, 4.84, 34.44], [5.38, 2.81, 34.09], [4.47, 5.9, 33.8], [3.78, 3.99, 33.49], [1.26, 4.4, 33.14], [2.99, 5.71, 32.71], [6.88, 5.49, 32.51], [6.13, 3.53, 32.41], [4.81, 5.5, 31.76], [4.26, 3.66, 31.57], [0.97, 3.41, 41.47], [0.16, 1.46, 41.14], [4.97, 1.85, 40.7], [4.2, -0.02, 40.66], [3.38, 2.96, 40.38], [2.66, 1.02, 39.95], [1.42, 3.1, 39.56], [0.71, 1.15, 39.26], [4.53, 0.95, 39.04], [3.9, 18.36, 38.65], [3.78, 2.7, 38.3], [3.09, 0.76, 37.94], [2.17, 3.81, 37.75], [1.46, 1.84, 37.36], [4.97, 0.72, 37.02], [4.29, 18.07, 36.64], [3.32, 1.81, 36.46], [2.64, 19.21, 36.08], [2.54, 3.53, 35.69], [1.86, 1.62, 35.32], [5.7, 1.42, 35.17], [5.0, 18.79, 34.79], [3.72, 1.59, 34.4], [3.04, 18.93, 34.0], [2.06, 2.69, 33.82], [1.41, 0.76, 33.46], [6.1, 1.17, 33.16], [0.6, 2.5, 32.66], [4.47, 2.24, 32.52], [3.84, 0.33, 32.19], [2.51, 2.38, 31.82], [1.91, 0.53, 31.55]], "largest_force_eV_per_A": 0.042}, "notes_on_the_results": {"warnings": ["The joined cell has rearranged, moving an atom of In in In₂Se₃ by 1.6 Å, and another search could end elsewhere.", "The crystals have begun to react or mix, and the values include that. These atoms have lost at least half of their shortest bonds to their own crystal, and are bonded to the other: 1 Se of In₂Se₃ (from In to B) and 1 In of In₂Se₃ (from Se to B)."]}, "run_times": ["structure search with the learned potential PET-MAD and D3 (312 atoms): 2,437 s on 16 vCPUs (AMD EPYC).", "r²SCAN+rVV10 potentials and edges of a bulk crystal in our DFT code (30 atoms): 32 s on 16 vCPUs (AMD EPYC).", "HSE06 band edges of a bulk crystal in our DFT code (30 atoms): 81 s on 60 vCPUs (Intel Xeon).", "r²SCAN+rVV10 relaxation of a slab in our DFT code, 7 runs (120 to 312 atoms): 211 to 3,171 s each on 16 vCPUs (AMD EPYC, Intel Xeon).", "r²SCAN+rVV10 single point of a slab in our DFT code, 3 runs (312 atoms): 586 to 1,203 s each on 60 vCPUs (AMD EPYC, Intel Xeon).", "r²SCAN+rVV10 single point of a slab in our DFT code, 4 runs (120 to 192 atoms): 186 to 668 s each on 16 vCPUs (Intel Xeon)."]}